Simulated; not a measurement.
{"series": "Adsorption of the radicals CH3, NH2, OH and F on bare NiSi(010), in the setting Pnma, whose b is the shortest axis, beyond DFT", "what_changes": "the element", "about": "These values are gathered from the members' own records, and the series may have further members that aren't given here. A pair of members is compared in the methods that have both. The methods disagree on it if two put it in opposite orders, each by more than any stated margin, and it's otherwise too close to tell if one is within that margin. Signs are counted likewise. A percentage is null where the mean size is within the margin. Agreement between methods doesn't show that they're right.", "quantities": [{"quantity": "adsorption energy, in eV", "methods_and_checks": ["Plane-wave PAW DFT, with one adsorbate in a periodic slab's cell. A learned potential proposed the poses, r²SCAN+rVV10 relaxed the best, and the other functionals took its lowest structure, which they relaxed again on metals and left as it was elsewhere, so another form may be lower in them. Each value is for the lowest structure found in which the adsorbate stays whole, counted from the clean slab and the free adsorbate, and is negative for binding. A member that reacted in every start, or in effect in its lowest structure, is missing. Reactions weren't searched for and no barrier was calculated, so a member with no remark on a lower product may be only metastable too. Members can also differ in their cell, as each one's coverage shows, and unlike surfaces in their slab's thickness and in how fully they're ended. The methods beyond DFT are single points on r²SCAN+rVV10's structures. The RPA takes the whole slab and PBEsol's orbitals, and rSE adds renormalised single excitations. A CCSD(T)-corrected value is RPA+rSE's on the slab, or failing that r²SCAN+rVV10's, plus CCSD(T)'s difference from it on a capped cluster."], "members": [{"member": "NH2", "note": "0.9 per nm²; N bonded to the surface's Si at 1.71 Å; counted from a metastable form of the clean slab; in r²SCAN+rVV10 its class is unchecked against measurements; its own record has a doubt; in RPA its class is unchecked against measurements", "RPA": -3.38, "r²SCAN+rVV10": -3.59, "rev-vdW-DF2": -3.56, "vdW-DF2": -3.07, "RPBE": -3.12}, {"member": "OH", "note": "0.9 per nm²; O bonded to the surface's Si at 1.65 Å; counted from a metastable form of the clean slab; in r²SCAN+rVV10 its class is unchecked against measurements; its own record has a doubt; in RPA its class is unchecked against measurements", "RPA": -4.07, "r²SCAN+rVV10": -4.43, "rev-vdW-DF2": -4.39, "vdW-DF2": -3.95, "RPBE": -3.98}, {"member": "F", "note": "0.9 per nm²; F bonded to the surface's Si at 1.61 Å; counted from a metastable form of the clean slab; in r²SCAN+rVV10 its class is unchecked against measurements; its own record has a doubt; in RPA its class is unchecked against measurements", "RPA": -4.97, "r²SCAN+rVV10": -5.57, "rev-vdW-DF2": -5.59, "vdW-DF2": -5.23, "RPBE": -5.21}], "agreement": {"margin": 0.05, "all methods": {"on_each_member's_sign": {"agree": 3, "disagree": 0}, "on_each_pair's_order": {"agree": 3, "disagree": 0}}, "r²SCAN+rVV10 against RPA": {"on_each_member's_sign": {"agree": 3, "disagree": 0}, "on_each_pair's_order": {"agree": 3, "disagree": 0}, "mean_difference": -0.39, "mean_absolute_difference_as_percent_of_the_mean_size": 9.4, "mean_absolute_difference_in_changes_between_members_as_percent_of_their_mean_size": 24.5}, "rev-vdW-DF2 against RPA": {"on_each_member's_sign": {"agree": 3, "disagree": 0}, "on_each_pair's_order": {"agree": 3, "disagree": 0}, "mean_difference": -0.373, "mean_absolute_difference_as_percent_of_the_mean_size": 9.0, "mean_absolute_difference_in_changes_between_members_as_percent_of_their_mean_size": 27.7}, "vdW-DF2 against RPA": {"on_each_member's_sign": {"agree": 3, "disagree": 0}, "on_each_pair's_order": {"agree": 3, "disagree": 0}, "mean_difference": 0.0567, "mean_absolute_difference_as_percent_of_the_mean_size": 5.6, "mean_absolute_difference_in_changes_between_members_as_percent_of_their_mean_size": 35.8}, "RPBE against RPA": {"on_each_member's_sign": {"agree": 3, "disagree": 0}, "on_each_pair's_order": {"agree": 3, "disagree": 0}, "mean_difference": 0.0367, "mean_absolute_difference_as_percent_of_the_mean_size": 4.8, "mean_absolute_difference_in_changes_between_members_as_percent_of_their_mean_size": 31.4}}}]}